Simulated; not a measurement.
{"formula": "Ra4SrBr10", "space_group": "I4/m", "property": "orbital make-up of the electronic states", "method": {"name": "r²SCAN+rVV10, with Löwdin's projections of the states", "program": "our DFT code", "known_error": "In our tests on 61 crystals, our DFT code and VASP agreed within 0.05 eV on a centre and 1 point on a share nine times in ten, but another choice of orbitals often changes a share by 10 to 60% of itself, and typically moves a centre by 0.1 eV, or by 0.3 for an early metal's d and 0.7 for a metal's p."}, "notes": ["Our DFT code projects the states on free atoms' orbitals, made orthogonal by Löwdin's method, and our own script averages over energy, so counts and shares are approximate.", "A shell's centre is the mean energy of the middle 80% of its filled states, over all its element's atoms, and its marks are the means around their 10% and 90% points. Its count includes its share of the bonds, so a formally empty shell has one too.", "Energies are from the valence-band top, and states are counted down to −17 eV. A shell may have gaps between its marks, so its centre is a mean and needn't be a level. Weight in a distant band can pull a mark far out, and the centre too.", "The shares of the highest filled and the lowest empty state are means over any states that are degenerate with them. Those within 0.3 eV can differ, since a flatter band nearby can outweigh that state.", "The empty d shells of Ra and Sr are projected on for the shares, and not for the counts.", "The d shells of Ra and Sr are wide enough to take in part of the neighbours' states, so their weight in the filled states can be too high.", "These states are calculated without spin–orbit coupling, which would split Br 4p.", "The remaining notes are on the crystal's structure and ground state.", "Nearly all the compounds of Ra from which the hull is built are copies of like elements' compounds, so a missing competing phase is likelier than usual.", "The gap of a halide in r²SCAN+rVV10 is typically 25 to 35% too narrow, by our tests."], "caution": "Some of these results are doubtful; see the notes after them.", "values": {"filled_shells": {"Br 4p": {"electrons_per_atom": 5.8, "centre_eV": -1.01, "lower_mark_eV": -1.8, "upper_mark_eV": -0.2}}, "shares_within_0.3_eV_of_the_valence_band_top_percent": {"Br 4p": 96, "Ra 6d": 2, "the rest": 1}, "shares_within_0.3_eV_of_the_conduction_band_bottom_percent": {"Br 4p": 2, "Ra 6d": 1, "the rest": 97}, "shares_of_the_highest_filled_state_percent": {"Br 4p": 99, "the rest": 1}, "shares_of_the_lowest_empty_state_percent": {"Ra 6d": 1, "the rest": 99}}, "structure": {"cell": {"a": 12.246, "c": 7.755}, "sites": [["Ra", "8h", 0.2023, 0.3994, 0], ["Sr", "2a", 0, 0, 0], ["Br", "4d", 0, 0.5, 0.25], ["Br", "16i", 0.097, 0.1933, 0.2409]], "relaxed_in": "r²SCAN+rVV10", "starting_structure": "a guess, made by putting other elements into another crystal's structure, with its cell estimated from like compounds, by learned potentials and a fit to DFT's volumes"}, "ground_state": {"method": "r²SCAN+rVV10", "program": "our DFT code", "energy_above_hull_meV_per_atom": 32, "magnetic_order": "none"}, "notes_on_the_results": {"notes": ["The rest of the states lies in shells that aren't named, such as most elements' outer s, or in no orbital, as between the atoms. At the conduction-band bottom it is so large that the named shells are a poor description. Most metals' empty p shells aren't projected on, so their neighbours' counts and shares take in part of that weight."]}, "run_times": {"this_property": ["Our DFT code, r²SCAN+rVV10 single point with density of states, 2 runs (15 atoms, 4×4×4 k-mesh, 9×9×9 k-mesh for the density of states): 84 to 90 s each on 16 vCPUs (Intel Xeon).", "Of these, the runs added for the analysis of the shells (methods run: r²SCAN+rVV10) used 24 vCPU-minutes.", "Of these, the runs added for the analysis of the band edges (methods run: r²SCAN+rVV10) used 22 vCPU-minutes.", "A calculation may also rest on runs that weren't added for it."]}}